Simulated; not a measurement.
{"formula": "Sr4CuRh2O9", "space_group": "C2", "property": "magnetic ground state among collinear orders", "method": {"name": "r²SCAN", "program": "dft", "known_error": "On oxides and halides that come out as metals without a U in our tests, it told rightly whether a magnet has a net moment or is an antiferromagnet in 25 of 44, and gave moments to 32 of 38 that have no magnetic order. Its competing phases and elements may have used any of our builds. Put on one zero, their energies agreed within 0.13 meV per atom in nine of ten, but about one magnetic run in fifty ended in another state."}, "notes": ["The moments are spins alone, and a site's is that within a sphere whose radius is about 0.4 of its atom's shortest bond. That holds only a third to three quarters of a 4d or 5d ion's spin.", "A label such as Cu1 counts that element's sites, in the structure's order.", "Without a U, r²SCAN can turn an insulating oxide or halide with moments into a metal.", "r²SCAN can give a metal moments that are too large, or that the real one lacks, and can choose the wrong order."], "caution": "Some of these results are doubtful; see the notes after them.", "structure": {"cell": {"a": 16.664, "b": 9.705, "c": 8.03, "beta": 90.47}, "sites": [["Sr", "2a", 0, 0, 0], ["Sr", "2b", 0, 0.0297, 0.5], ["Sr", "4c", 0.0152, 0.6756, 0.2502], ["Sr", "4c", 0.1509, 0.1693, 0.25], ["Sr", "4c", 0.1627, 0.2037, 0.7579], ["Sr", "4c", 0.1665, 0.5151, 0.4978], ["Sr", "4c", 0.1852, 0.528, 0.0073], ["Cu", "2a", 0, 0.4169, 0], ["Cu", "4c", 0.1686, 0.7904, 0.7655], ["Rh", "4c", 0.0007, 0.3521, 0.6611], ["Rh", "4c", 0.166, 0.8544, 0.1017], ["Rh", "4c", 0.1672, 0.8584, 0.4261], ["O", "2b", 0, 0.5175, 0.5], ["O", "4c", 0.0051, 0.1777, 0.7806], ["O", "4c", 0.0802, 0.4286, 0.1834], ["O", "4c", 0.0789, 0.4361, 0.8193], ["O", "4c", 0.0793, 0.9174, 0.2618], ["O", "4c", 0.0828, 0.2824, 0.5007], ["O", "4c", 0.0912, 0.7573, 0.9442], ["O", "4c", 0.0941, 0.7655, 0.5825], ["O", "4c", 0.1561, 0.025, 0.9717], ["O", "4c", 0.1599, 0.0277, 0.5422], ["O", "4c", 0.177, 0.6865, 0.2659], ["O", "4c", 0.2467, 0.7941, 0.5905], ["O", "4c", 0.2484, 0.7828, 0.944], ["O", "4c", 0.2459, 0.9468, 0.2616]], "relaxed_in": "r²SCAN", "starting_structure": "a guess, made by putting other elements into another crystal's structure, and relaxing or resizing it with learned potentials"}, "values": {"magnetic_order": "ferrimagnetic", "kind_of_order_is_decided_in_this_method": false, "net_moment_μB_per_formula_unit": 1.67, "magnetisation_T": 0.09, "site_moments_μB": {"Cu1": 0.62, "Cu2": -0.44, "Rh1": 0.54, "Rh2": 0.39, "Rh3": 0.54, "O1": 0.08, "O2": 0.1, "O3": 0.14, "O4": 0.14, "O5": 0.05, "O6": 0.07, "O7": -0.04, "O9": 0.08, "O10": 0.17, "O11": 0.06, "O13": -0.03}, "spin_polarisation_at_fermi_level_percent": -100, "whole_band_gap_of_the_insulating_spin_eV": 1.23, "list_of_orders": [{"order": "the ground state's order (spins opposed in none of the Rh1–Rh1 pairs at 2.59 Å, all of the Cu2–Rh2 pairs at 2.77 Å, none of the Cu1–Rh1 pairs at 2.79 Å, all of the Cu1–Cu2 pairs at 4.96 Å and all of the Cu2–Rh2 pairs at 5.16 Å)", "energy_meV_per_magnetic_atom": -3.3}, {"order": "spins opposed in none of the Rh1–Rh1 pairs at 2.59 Å, all of the Cu2–Rh2 pairs at 2.77 Å, none of the Cu1–Rh1 pairs at 2.79 Å, all of the Cu1–Cu2 pairs at 4.96 Å and none of the Cu2–Rh2 pairs at 5.16 Å", "energy_meV_per_magnetic_atom": -1.7}, {"order": "Cu opposed to Rh (spins opposed in none of the Rh1–Rh1 pairs at 2.59 Å, all of the Cu2–Rh2 pairs at 2.77 Å, all of the Cu1–Rh1 pairs at 2.79 Å, none of the Cu1–Cu2 pairs at 4.96 Å and all of the Cu2–Rh2 pairs at 5.16 Å)", "energy_meV_per_magnetic_atom": 0}, {"order": "spins opposed in all of the Rh1–Rh1 pairs at 2.59 Å, none of the Cu2–Rh2 pairs at 2.77 Å, none of the Cu1–Rh1 pairs at 2.79 Å, all of the Cu1–Cu2 pairs at 4.96 Å and none of the Cu2–Rh2 pairs at 5.16 Å", "energy_meV_per_magnetic_atom": 23}]}, "ground_state": {"method": "r²SCAN", "program": "dft", "energy_above_hull_meV_per_atom": 0}, "notes_on_the_results": {"notes": ["By their coarse meshes of k-points, the list's energies can be several meV off.", "The polarisation is averaged over about 0.1 eV, and is negative since it favours the minority spin.", "The magnetic order is undecided, since the lowest states are too close to rank with confidence. One of them has opposed spins and no net moment, and the values are for another. Spins are parallel out to 2.61 Å, and opposed in all of the Cu2–Rh2 pairs at 2.77 Å and in none of the Cu1–Rh1 pairs at 2.79 Å.", "This is the lowest state found from 65 collinear starts. The list's distances and energies, per Cu or Rh atom, are from rougher runs with fewer k-points, on the structure relaxed from parallel spins. With the two compared states relaxed and with the full k-points, this state lies 3.6 meV per Cu or Rh atom below the state that parallel spins led to. Some spins of a parallel start turned over by themselves, so there is no relaxed parallel state to compare with. One of the rougher runs did end with its spins parallel, at +8.5 on the list's scale. The list leaves out further states, from +1.5 up.", "The ground state's Fermi level lies about 0.6 eV below a gap of about 0.4 eV, with 6 holes between them for every 48 atoms. It is a half-metal, with its gap in the majority spin.", "The ground state leaves out spin–orbit coupling, which is strong on Rh, and can change or remove the moments, and with them the order and any gap."]}}